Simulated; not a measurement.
{"reaction": "Ti(N(CH3)2)2Cl2 + AlH3 → TiH(N(CH3)2)2Cl + AlH2Cl", "what": "Exchange of ligands in the gas: Cl on Ti changes places with H on the Al of AlH3.", "about": "One reaction of two uncharged molecules in the gas. The first is a precursor for atomic layer or chemical vapour deposition, a fragment of one or the product of its earlier exchanges, and the other a co-reactant, etchant, by-product or radical that it may meet. Such reactions run where doses overlap, and are only analogues of those on a surface. The reaction was listed by rule, so the same pair may react faster in another way, and its molecules may never have been made. Each is taken as a monomer, though some, such as BH3 and many of Al's, dimerise. Formulas show which atoms are joined, and no multiple bonds.", "method": {"program": "PySCF 2.15.1, in Gaussian basis sets with density fitting. Elements beyond Kr have scalar-relativistic core potentials, and lighter ones no relativity.", "search": "The learned potential OrbMol-v2 searched each molecule's shapes, conformers and spins. It sought the path from random guesses with the bonds half made, and by drawing the free molecules together, and followed each saddle down on both sides. Isomers of one complex are taken to interconvert freely.", "structures": "The lowest few forms of each molecule and the lowest path's saddles were relaxed in ωB97X-D3(BJ), in def2-TZVP with def2-SVP on C and H. So were that path's intermediates, and the reactants' complex and the deepest one where the potential binds them by over 34 kJ/mol, in one whole spin. That functional also gave the harmonic vibrations (by finite differences), the dipoles, the Mayer bond orders and the Hirshfeld charges, whose free atoms are spherical, spin-restricted Hartree–Fock ones.", "energies": "Single points on those structures in def2-TZVPD, with no counterpoise correction. ωB97M-V is the main method, and each molecule has the spin that is lowest in it. Open shells are unrestricted, and so is a singlet saddle, pair's complex or molecule with a partly filled d shell, where ωB97X-D3(BJ) finds that lower. Those states were tested for stability only in that functional, from which the others start. The d⁰ molecules of Cr, Ru and Os were tested too, unless a doubt says otherwise, but are taken as open shells only where all four functionals prefer that by 8 kJ/mol or more, since exact exchange favours it. Other singlet molecules are restricted and untested. r²SCAN has no exact exchange, and usually puts barriers too low. Spin–orbit coupling is left out, but for the levels of free O, OH and halogen atoms, which are from separate first-order PBE0 runs in our DFT code.", "CCSD(T)": "On restricted Hartree–Fock orbitals with a frozen core, in def2-TZVPP, plus MP2's change on going to def2-QZVPP. It isn't extrapolated to a complete basis. Transition metals' outer s and p shells, and the d shells of Ga to Br and In to I, are correlated in these valence bases with no counterpoise correction, which overbinds their saddles and complexes (by up to 26 kJ/mol, or 39%, in a few tests in MP2).", "thermal_terms": "Ideal gases at 1 bar, of rigid rotors with unscaled harmonic vibrations, each in one conformer. The entropy of modes under about 100 cm⁻¹ is damped by Grimme's formula. All the methods share these terms.", "rates": "Transition-state theory from the free reactants over each saddle, with Eckart's tunnelling. That is in series with their meeting, as hard spheres 5 Å across, and with the products' parting, by detailed balance with such a meeting (or for a single product, with its falling apart at kT/h). They're forward rates, in the limit of high pressure, with any complex in a steady state. An error of 10 kJ/mol changes one eightfold at 300 °C. The shared entropies' error can be tenfold too, and isn't in the spread."}, "known_errors": ["Against measurements on small molecules, ωB97M-V missed three of our five marks. Its reaction enthalpies are off by 7 kJ/mol on average (8%) in 27 cases with no transition metal, which passed, and by 20 (24%) in 14 with one, which missed. Its 16 rates of abstraction are off threefold on average, which passed. Its 12 other rates are off twentyfold, and their changes between like cases by 106%, which missed. The worst are its only two of transition metals: Ti(NMe2)4 with NH3 is ten million times too slow, for no known reason, and Fe(CO)4 with H2, which changes spin, 20,000 times too fast. Its 20 activation energies are off by 7 kJ/mol (42%), which missed. In that order CCSD(T), which lacks that Ti case, is off by 6%, 16%, elevenfold, eightfold and 21%. Four more cases have no calculated rate. Nearly all the rates are of silanes and germanes, and none is of Mo, W, Ru, Rh or Ir, nor of an exchange between centres, a silylation, an addition to an oxo or a transfer of O.", "In 47 random cases with a rate, most of them small, a separate search from other random starts gave one over ten times higher in 1 (2%), by 300,000 times, and over ten times lower in 2.", "DFT refines only the potential's lowest saddle for a stage, unless that fails. "], "molecules": {"Ti(N(CH3)2)2Cl2": {"spin": "singlet", "reacting_bonds": ["Ti–Cl 2.23 Å, order 1.03"], "dipole_D": 4.69, "symmetry_number": 1}, "AlH3": {"spin": "singlet", "reacting_bonds": ["Al–H 1.59 Å, order 0.95"], "charges_e": ["Al +0.49"], "dipole_D": 0.0, "symmetry_number": 6}, "TiH(N(CH3)2)2Cl": {"spin": "singlet", "reacting_bonds": ["Ti–H 1.70 Å, order 0.93"], "dipole_D": 3.95, "symmetry_number": 1}, "AlH2Cl": {"spin": "singlet", "reacting_bonds": ["Al–Cl 2.10 Å, order 1.18"], "charges_e": ["Al +0.52"], "dipole_D": 1.3, "symmetry_number": 2}}, "reaction_enthalpy_at_298_K_kJ_mol": {"ωB97M-V": 23.0, "PW6B95-D3(BJ)": 30.5, "PBE0-D3(BJ)": 31.8, "r²SCAN-D4": 34.7, "CCSD(T)": 32.4, "range": "11.7 kJ/mol, 38% of their mean size", "signs": "agree"}, "of_which_zero_point_kJ_mol": 2.4, "reaction_entropy_at_298_K_J_mol_K": 15.8, "ωB97M-V_reaction_free_energy_at_1_bar_kJ_mol": {"100 °C": 16.9, "200 °C": 15.0, "300 °C": 13.1, "400 °C": 11.1}, "paths": [{"whole_spin": "singlet", "tries": 116, "path": "The lowest found. A lower one may exist.", "stages": [{"no_saddle_in_DFT": "The potential has one between the reactants' complex and an intermediate with both the old and the new bonds. DFT converged one from it, but its descents didn't reach those minima.", "electronic_energy_of_the_potentials_saddle_over_the_free_reactants_kJ_mol": {"ωB97M-V": -71.5, "PW6B95-D3(BJ)": -80.3, "PBE0-D3(BJ)": -73.5, "r²SCAN-D4": -72.0, "range": "8.8 kJ/mol, 12% of their mean size", "signs": "agree"}}, {"no_barrier": "On the potential the free products can fall together into an intermediate with both the old and the new bonds with no barrier. ωB97X-D3(BJ) single points at 24 places on that approach, from +4 to -145 kJ/mol over those molecules in their lowest spins, show none over 4 kJ/mol, though one between two of them wouldn't show, and that functional and basis tend to bind more than ωB97M-V does."}], "lowest_complexes_found": [{"what": "the reactants' complex", "enthalpy_over_the_free_reactants_at_298_K_kJ_mol": {"ωB97M-V": -129.4, "PW6B95-D3(BJ)": -135.7, "PBE0-D3(BJ)": -134.5, "r²SCAN-D4": -131.8, "range": "6.3 kJ/mol, 5% of their mean size", "signs": "agree"}, "entropy_at_298_K_J_mol_K": -179.6, "parting": ["Ti–Cl 2.23 Å, order 1.15", "Al–H 1.68 Å, order 0.53"], "forming": ["Ti–H 1.92 Å, order 0.42", "Al–Cl 4.22 Å, order 0.00"], "other_bonds_between_the_two": ["Ti–Al 2.81 Å, order 0.23", "N–Al 1.93 Å, order 0.65"], "charge_on_the_first_reactants_atoms_e": 0.11}, {"what": "an intermediate with both the old and the new bonds", "enthalpy_over_the_free_reactants_at_298_K_kJ_mol": {"ωB97M-V": -90.5, "PW6B95-D3(BJ)": -99.5, "PBE0-D3(BJ)": -97.4, "r²SCAN-D4": -95.9, "range": "9.0 kJ/mol, 9% of their mean size", "signs": "agree"}, "entropy_at_298_K_J_mol_K": -163.1, "parting": ["Ti–Cl 2.48 Å, order 0.57", "Al–H 1.66 Å, order 0.52"], "forming": ["Ti–H 1.87 Å, order 0.39", "Al–Cl 2.24 Å, order 0.69"], "other_bonds_between_the_two": ["Ti–Al 2.95 Å, order 0.20"], "charge_on_the_first_reactants_atoms_e": 0.11}]}], "rates": {"no_saddle": "The methods enter only by the reaction's free energy, so their agreement says nothing of the rate's error.", "°C": [100, 200, 300, 400], "log10_rate_constant_cm3_per_molecule_and_s": {"ωB97M-V": [-11.9, -11.1, -10.6, -10.3], "PW6B95-D3(BJ)": [-12.9, -11.9, -11.3, -10.8], "PBE0-D3(BJ)": [-13.1, -12.1, -11.4, -10.9], "r²SCAN-D4": [-13.5, -12.4, -11.7, -11.1], "CCSD(T)": [-13.2, -12.1, -11.4, -11.0], "range": [1.6, 1.3, 1.1, 0.8]}, "ωB97M-V_log10_chance_per_collision": [-2.5, -1.8, -1.3, -1.0], "ωB97M-V_limited_at_300_°C_by": "the products' parting, so this is only a ceiling, and the need to line up can make the real rate far lower"}, "doubts": ["Some of these results are doubtful; see the notes after them."], "notes_on_the_results": {"doubts": ["A stage of the singlet path has no saddle in DFT, and its rate takes that stage to be no bottleneck.", "At 100 °C and 1 bar a complex's free energy in ωB97M-V is 63 kJ/mol under both the free reactants' and the products'. So once collisions have cooled it the pair can be held there, and the products may come far more slowly than this rate, which counts only free reactants."]}, "run_times": ["search over shapes, conformers and spins, with the learned potential OrbMol-v2, 4 runs (4 to 21 atoms): 13 to 86 s each on 4 vCPUs (AMD EPYC, Intel Xeon).", "ωB97X-D3(BJ) relaxations and vibrations, and single points in four functionals, in PySCF, 2 runs (21 atoms): 1,658 to 2,539 s each on 8 vCPUs (AMD EPYC).", "ωB97X-D3(BJ) relaxations and vibrations, and single points in four functionals, in PySCF, 2 runs (4 atoms): 15 to 25 s each on 4 vCPUs (AMD EPYC).", "search for a reaction's path, with the learned potential OrbMol-v2 (25 atoms): 1,156 s on 16 vCPUs (AMD EPYC).", "ωB97X-D3(BJ) saddle search and vibrations, and single points in four functionals, in PySCF (25 atoms): 22,534 s on 16 vCPUs (AMD EPYC).", "ωB97X-D3(BJ) single points along a path, in PySCF (25 atoms): 678 s on 16 vCPUs (Intel Xeon).", "ωB97X-D3(BJ) relaxation of a complex, its vibrations, and single points in four functionals, in PySCF, 2 runs (25 atoms): 2,470 to 2,536 s each on 16 vCPUs (AMD EPYC, Intel Xeon).", "CCSD(T) in a triple-zeta basis, and MP2 in that and a quadruple-zeta one, in PySCF, 2 runs (21 atoms): 6,484 to 10,412 s each on 32 vCPUs (AMD EPYC).", "CCSD(T) in a triple-zeta basis, and MP2 in that and a quadruple-zeta one, in PySCF, 2 runs (4 atoms): 7 to 17 s each on 4 vCPUs (AMD EPYC)."]}